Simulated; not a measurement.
{"formula": "Sc2PdGe2", "space_group": "C2/m", "property": "Bader charges", "method": {"name": "r²SCAN, with Bader's analysis of the density", "program": "our DFT code", "known_error": "In our tests on over 100 crystals, our DFT code's and VASP's mean charges of an element differed by 0.01 e in the median, and by about 0.3 e at most, in perchlorates, where our DFT code's match a calculation with all the electrons."}, "notes": ["Sites are numbered by element in the order of the structure's list, and are given only where an element's atoms differ by 0.05 e or more.", "A Bader charge is not an oxidation state: in a salt it's usually smaller, and in an alloy it also counts how the atoms share the space.", "Our own script averages the atoms' charges, and gives any maximum of the density on a bond between two like atoms of a non-metal or metalloid to those atoms.", "Electrons between the atoms, as in an electride, count as an atom's unless the density has a maximum there."], "caution": "The crystal's structure or ground state is in some doubt; see the notes after the results.", "structure": {"cell": {"a": 10.232, "b": 4.127, "c": 9.696, "beta": 117.54}, "sites": [["Sc", "4i", 0.0019, 0, 0.3251], ["Sc", "4i", 0.1808, 0, 0.1033], ["Pd", "4i", 0.2823, 0, 0.6415], ["Ge", "4i", 0.3648, 0, 0.4228], ["Ge", "4i", 0.4676, 0, 0.1152]], "relaxed_in": "r²SCAN", "starting_structure": "a guess, made by putting other elements into a known structure and scaling its cell"}, "values": {"mean_charges_e": {"Sc": 1.54, "Pd": -0.98, "Ge": -1.05}, "charges_of_unlike_sites_e": {"Ge1": -0.63, "Ge2": -1.47}, "mean_basin_volumes_Å3": {"Sc": 11.9, "Pd": 21.0, "Ge": 23.0}}, "ground_state": {"method": "r²SCAN", "program": "our DFT code", "energy_above_hull_meV_per_atom": 24, "magnetic_order": "ferromagnetic"}, "notes_on_the_results": {"notes": ["The remaining notes are on the crystal's structure and ground state.", "DFT often gives a metal weak moments that the real one lacks, so this one's may not be real."]}, "run_times": {"this_property": ["Our DFT code, r²SCAN single point with Bader charges (10 atoms, 576 k-points, spin-polarised): 29 s on 16 vCPUs (AMD EPYC)."]}}